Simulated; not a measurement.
{"formula": "Y3Mg2Sb3O14", "space_group": "R-3m", "property": "infrared spectrum", "method": {"name": "r²SCAN, from the harmonic vibrations at Γ and the Born charges", "program": "dft", "known_error": "In our tests of r²SCAN on 200 measured infrared and Raman lines of 41 crystals, half of the frequencies were within 1.6% and nine in ten within 7%, soft ones worst, but no intensity was compared with a measurement."}, "notes": ["By symmetry, the optical modes are 5A1g + 7Eg, seen in Raman spectra alone; 10A2u + 14Eu, seen in infrared spectra alone; and 4A1u + 2A2g, seen in neither.", "Only a few kinds of bond are examined in naming a mode's motion, so it may also stretch others.", "The lines are at their harmonic, transverse frequencies, and a negative one is imaginary. Stability away from Γ wasn't calculated. Intensities are areas, averaged over directions and for a mole of the formula as it's written. A relative one has the largest as 100, and is null where symmetry forbids the line. Brackets give the direction of the field that is absorbed. Only the main shares of the kinetic energy are given.", "The values leave out spin–orbit coupling.", "The remaining notes are on the crystal's structure and ground state.", "The gap in r²SCAN is typically 20 to 30% too narrow, by our tests."], "caution": "Some of these results are doubtful; see the notes after them.", "structure": {"cell": {"a": 7.315, "c": 17.252}, "sites": [["Y", "9d", 0.5, 0, 0.5], ["Mg", "3a", 0, 0, 0], ["Mg", "3b", 0, 0, 0.5], ["Sb", "9e", 0.5, 0, 0], ["O", "6c", 0, 0, 0.1168], ["O", "18h", 0.136, 0.864, 0.6891], ["O", "18h", 0.146, 0.854, 0.4444]], "relaxed_in": "r²SCAN", "starting_structure": "a guess, made by putting other elements into another crystal's structure, and relaxing or resizing it with learned potentials"}, "values": {"infrared_active_lines": 24, "strongest_line_cm-1": null, "as_calculated_for_the_unstable_structure": {"strongest_line_cm-1": 342, "its_intensity_km_per_mol": 4172, "total_intensity_km_per_mol": 16635, "highest_polar_longitudinal_frequency_cm-1": 793, "lines": [{"frequency_cm-1": -108, "symmetry": "Eu (⊥ c)", "relative_intensity": 16, "raman_active": false, "kinetic_energy": "Mg 77%"}, {"frequency_cm-1": 96, "symmetry": "A1u", "relative_intensity": null, "raman_active": false, "kinetic_energy": "Y 94%"}, {"frequency_cm-1": 123, "symmetry": "Eu (⊥ c)", "relative_intensity": 4, "raman_active": false, "kinetic_energy": "Y 56%, Sb 36%"}, {"frequency_cm-1": 130, "symmetry": "Eu (⊥ c)", "relative_intensity": 4, "raman_active": false, "kinetic_energy": "Y 71%, Sb 19%"}, {"frequency_cm-1": 148, "symmetry": "A2u (∥ c)", "relative_intensity": 10, "raman_active": false, "kinetic_energy": "Y 47%, O 25%, Sb 20%"}, {"frequency_cm-1": 164, "symmetry": "Eu (⊥ c)", "relative_intensity": 3, "raman_active": false, "kinetic_energy": "Y 79%"}, {"frequency_cm-1": 165, "symmetry": "A1u", "relative_intensity": null, "raman_active": false, "kinetic_energy": "Sb 83%"}, {"frequency_cm-1": 194, "symmetry": "Eg", "relative_intensity": null, "raman_active": true, "kinetic_energy": "O 100%"}, {"frequency_cm-1": 196, "symmetry": "Eu (⊥ c)", "relative_intensity": 4, "raman_active": false, "kinetic_energy": "Sb 56%, O 28%"}, {"frequency_cm-1": 210, "symmetry": "Eu (⊥ c)", "relative_intensity": 0, "raman_active": false, "kinetic_energy": "Sb 44%, Y 28%, O 20%"}, {"frequency_cm-1": 214, "symmetry": "A2u (∥ c)", "relative_intensity": 11, "raman_active": false, "kinetic_energy": "Y 60%, O 21%, Mg 16%"}, {"frequency_cm-1": 257, "symmetry": "A1g", "relative_intensity": null, "raman_active": true, "kinetic_energy": "O 100%"}, {"frequency_cm-1": 262, "symmetry": "Eu (⊥ c)", "relative_intensity": 55, "raman_active": false, "kinetic_energy": "O 55%, Mg 23%"}, {"frequency_cm-1": 271, "symmetry": "A2u (∥ c)", "relative_intensity": 4, "raman_active": false, "kinetic_energy": "O 59%, Sb 29%"}, {"frequency_cm-1": 274, "symmetry": "A2u (∥ c)", "relative_intensity": 11, "raman_active": false, "kinetic_energy": "O 38%, Mg 34%, Sb 27%"}, {"frequency_cm-1": 307, "symmetry": "A2g", "relative_intensity": null, "raman_active": false, "kinetic_energy": "O 100%"}, {"frequency_cm-1": 315, "symmetry": "Eg", "relative_intensity": null, "raman_active": true, "kinetic_energy": "O 100%"}, {"frequency_cm-1": 322, "symmetry": "Eu (⊥ c)", "relative_intensity": 0, "raman_active": false, "kinetic_energy": "O 86%"}, {"frequency_cm-1": 328, "symmetry": "A1u", "relative_intensity": null, "raman_active": false, "kinetic_energy": "O 92%"}, {"frequency_cm-1": 335, "symmetry": "A2u (∥ c)", "relative_intensity": 10, "raman_active": false, "kinetic_energy": "Mg 35%, O 27%, Y 20%"}, {"frequency_cm-1": 342, "symmetry": "Eu (⊥ c)", "relative_intensity": 100, "raman_active": false, "kinetic_energy": "O 80%"}, {"frequency_cm-1": 349, "symmetry": "Eg", "relative_intensity": null, "raman_active": true, "kinetic_energy": "O 100%"}, {"frequency_cm-1": 367, "symmetry": "A2u (∥ c)", "relative_intensity": 0, "raman_active": false, "kinetic_energy": "Mg 39%, Y 25%, O 20%"}, {"frequency_cm-1": 368, "symmetry": "Eu (⊥ c)", "relative_intensity": 4, "raman_active": false, "kinetic_energy": "O 86%"}, {"frequency_cm-1": 389, "symmetry": "A1g", "relative_intensity": null, "raman_active": true, "kinetic_energy": "O 100%"}, {"frequency_cm-1": 410, "symmetry": "Eg", "relative_intensity": null, "raman_active": true, "kinetic_energy": "O 100%"}, {"frequency_cm-1": 417, "symmetry": "Eu (⊥ c)", "relative_intensity": 21, "raman_active": false, "kinetic_energy": "O 47%, Mg 41%", "motion": "stretches Mg–O"}, {"frequency_cm-1": 438, "symmetry": "A2u (∥ c)", "relative_intensity": 27, "raman_active": false, "kinetic_energy": "O 49%, Mg 25%, Sb 23%"}, {"frequency_cm-1": 474, "symmetry": "A2u (∥ c)", "relative_intensity": 6, "raman_active": false, "kinetic_energy": "O 83%"}, {"frequency_cm-1": 478, "symmetry": "Eu (⊥ c)", "relative_intensity": 8, "raman_active": false, "kinetic_energy": "O 56%, Sb 36%"}, {"frequency_cm-1": 496, "symmetry": "A1g", "relative_intensity": null, "raman_active": true, "kinetic_energy": "O 100%"}, {"frequency_cm-1": 498, "symmetry": "A2u (∥ c)", "relative_intensity": 4, "raman_active": false, "kinetic_energy": "O 66%, Mg 29%", "motion": "stretches Mg–O"}, {"frequency_cm-1": 510, "symmetry": "A1g", "relative_intensity": null, "raman_active": true, "kinetic_energy": "O 100%"}, {"frequency_cm-1": 515, "symmetry": "Eg", "relative_intensity": null, "raman_active": true, "kinetic_energy": "O 100%"}, {"frequency_cm-1": 618, "symmetry": "Eg", "relative_intensity": null, "raman_active": true, "kinetic_energy": "O 100%", "motion": "stretches Sb–O"}, {"frequency_cm-1": 650, "symmetry": "A2g", "relative_intensity": null, "raman_active": false, "kinetic_energy": "O 100%", "motion": "stretches Sb–O"}, {"frequency_cm-1": 667, "symmetry": "A2u (∥ c)", "relative_intensity": 38, "raman_active": false, "kinetic_energy": "O 88%", "motion": "stretches Sb–O"}, {"frequency_cm-1": 694, "symmetry": "Eu (⊥ c)", "relative_intensity": 38, "raman_active": false, "kinetic_energy": "O 92%", "motion": "stretches Sb–O"}, {"frequency_cm-1": 746, "symmetry": "A1g", "relative_intensity": null, "raman_active": true, "kinetic_energy": "O 100%", "motion": "stretches Sb–O"}, {"frequency_cm-1": 747, "symmetry": "Eu (⊥ c)", "relative_intensity": 19, "raman_active": false, "kinetic_energy": "O 93%", "motion": "stretches Sb–O"}, {"frequency_cm-1": 779, "symmetry": "A1u", "relative_intensity": null, "raman_active": false, "kinetic_energy": "O 96%", "motion": "stretches Sb–O"}, {"frequency_cm-1": 815, "symmetry": "Eg", "relative_intensity": null, "raman_active": true, "kinetic_energy": "O 100%", "motion": "stretches Sb–O"}]}}, "ground_state": {"method": "r²SCAN", "program": "dft", "energy_above_hull_meV_per_atom": 0, "magnetic_order": "none"}, "notes_on_the_results": {"notes": ["No line or strength counts as a value, since the structure is unstable.", "The Born charges, as means over directions and each element's atoms, are 3.82 for Y, 2.28 for Mg, 4.69 for Sb and −2.15 for O. A line's dipole needn't follow from the mean Born charges, since their principal values run from −2.97 to −1.55 for O.", "An imaginary frequency means that in r²SCAN the crystal would distort along that vibration. Moving the atoms along the vibration at 108i cm⁻¹ would lower the space group to Cm or C2, or further, depending on how its components are combined."]}, "run_times": {"this_property": ["r²SCAN DFPT Γ-point phonons, permittivity and Born charges with their ground state (22 atoms, 50 k-points, further k-points of its own for the field's response): 43 s on 16 vCPUs (Intel Xeon)."]}}